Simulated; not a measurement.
{"step": "CCCC* → CCC* + C*", "face": "NiSi(111)", "method": "r²SCAN+rVV10 single points in two plane-wave PAW programs, our DFT code and VASP 6.6.1 (at 600 eV, mostly on its GW or hard potentials, with real-space projectors and from a rough start in RPBE), on a saddle and the minima on its two sides, as rev-vdW-DF2 made them from a learned potential's path. They share the slab of 90 atoms, the k-mesh and the smearing. Both values are without spin, so that they can be compared. rev-vdW-DF2 found no moment at the saddle, though r²SCAN may have a lower, magnetic state. The minima needn't be the lowest states of the reactants and products, and a star marks what is adsorbed. This tests the programs, and says nothing of the functional's own error.", "bonded": {"before": "C to 1 Ni and 2 Si; C to 1 Ni and 1 Si (×2); C to 3 Ni and 1 Si", "top": "C to 1 Ni and 2 Si; C to 1 Ni and 1 Si (×2); C to 3 Ni and 2 Si", "after": "C to 1 Ni and 2 Si; C to 1 Si; C to 1 Ni and 1 Si; C to 3 Ni and 2 Si"}, "top_above_the_minimum_before_it_eV": {"our DFT code": 0.773, "VASP": 0.786, "difference": "0.013 eV, 1.7% of their mean size"}, "top_above_the_minimum_after_it_eV": {"our DFT code": -0.009, "VASP": -0.015, "difference": "0.006 eV, of values near zero"}, "run_times": ["r²SCAN+rVV10 single point on a slab in our DFT code, with a search for lower electronic states, 3 runs (94 atoms): 133 to 470 s each on 16 vCPUs (AMD EPYC, Intel Xeon)."]}